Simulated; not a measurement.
{"series": "Selective deposition: each precursor on a layer of OctPO₃H₂ [octylphosphonic acid] on amorphous Si₃N₄ with 4.3 NH₂ and 4.3 NH per nm²", "what_changes": "the precursor", "about": "These values are gathered from the members' own records, and the series may have further members that aren't given here. A pair of members is compared in the methods that have both. The methods disagree on it if two put it in opposite orders, each by more than any stated margin, and it's otherwise too close to tell if one is within that margin. Signs are counted likewise. A percentage is null where the mean size is within the margin. Agreement between methods doesn't show that they're right.", "quantities": [{"quantity": "the whole precursor's adsorption energy on the full layer, in eV", "methods_and_checks": ["Plane-wave PAW DFT on slabs in the DFT code. Learned potentials proposed the structures, r²SCAN+rVV10 converged them, and any other method is a single point on those. Energies have no zero-point terms. Each member has the fastest of its searched reactions, by transition-state theory at 250 °C and 10 Pa, so the sort can change along the series. A product can fall back until its by-product leaves, or until a further step uses it up, which is assumed to take a second. An H atom that splits off an arriving molecule on a metal is assumed not to return. The layer is one packing in a small periodic cell, on an ideal slab, and a missing molecule repeats in every cell. A real layer has a range of gaps, and boundaries and dirt, and can spread aside to make room. A co-reactant can also change it, as by hydrolysing a silane's remaining ligands. So these numbers don't say whether a real film grows. No barrier in a layer has been checked against a measurement. Forty cases on layers were searched again, from another seed and with twice the effort. In r²SCAN+rVV10, 76 bound states moved by 0.06 eV on average (5% of the binding), and three were lower by 0.2 to 0.9 eV. 126 reactions' tops moved by 0.15 eV (13% of their mean distance from the gas's level): 12 were lower by 0.2 to 1.3 eV, and 14 higher by 0.2 to 1.0. So the fastest rate at 250 °C moved over a hundredfold on 17 of 75 faces. Both searches share their potentials and their rules for sites, and can miss the same path. These are calculated steps on ideal slabs, and no forecast of whether or where a film grows, even where the methods agree. A rule that we built on such steps called 22 of 50 published cases of selective deposition rightly (44%), where always saying “no selectivity” gets 25."], "members": [{"member": "HfCl₄ [hafnium tetrachloride]", "r²SCAN+rVV10": -0.44, "rev-vdW-DF2": -0.32, "optB88-vdW": -0.57, "HSE06-D3(BJ)": -0.49, "ωB97M-V": -0.55}, {"member": "MoCl₅ [molybdenum pentachloride]", "r²SCAN+rVV10": -0.54, "rev-vdW-DF2": -0.45, "optB88-vdW": -0.72, "HSE06-D3(BJ)": -0.6}, {"member": "MoO₂Cl₂ [dichlorodioxomolybdenum]", "r²SCAN+rVV10": -0.39, "rev-vdW-DF2": -0.28, "optB88-vdW": -0.48, "HSE06-D3(BJ)": -0.44}, {"member": "RuO₄ [ruthenium tetroxide]", "r²SCAN+rVV10": -0.47, "rev-vdW-DF2": -0.28, "optB88-vdW": -0.48, "HSE06-D3(BJ)": -0.39}]}, {"quantity": "the energy of the fastest reaction's top on the full layer, from the reactants, in eV", "methods_and_checks": ["Plane-wave PAW DFT on slabs in the DFT code. Learned potentials proposed the structures, r²SCAN+rVV10 converged them, and any other method is a single point on those. Energies have no zero-point terms. Each member has the fastest of its searched reactions, by transition-state theory at 250 °C and 10 Pa, so the sort can change along the series. A product can fall back until its by-product leaves, or until a further step uses it up, which is assumed to take a second. An H atom that splits off an arriving molecule on a metal is assumed not to return. The layer is one packing in a small periodic cell, on an ideal slab, and a missing molecule repeats in every cell. A real layer has a range of gaps, and boundaries and dirt, and can spread aside to make room. A co-reactant can also change it, as by hydrolysing a silane's remaining ligands. So these numbers don't say whether a real film grows. No barrier in a layer has been checked against a measurement. Forty cases on layers were searched again, from another seed and with twice the effort. In r²SCAN+rVV10, 76 bound states moved by 0.06 eV on average (5% of the binding), and three were lower by 0.2 to 0.9 eV. 126 reactions' tops moved by 0.15 eV (13% of their mean distance from the gas's level): 12 were lower by 0.2 to 1.3 eV, and 14 higher by 0.2 to 1.0. So the fastest rate at 250 °C moved over a hundredfold on 17 of 75 faces. Both searches share their potentials and their rules for sites, and can miss the same path. These are calculated steps on ideal slabs, and no forecast of whether or where a film grows, even where the methods agree. A rule that we built on such steps called 22 of 50 published cases of selective deposition rightly (44%), where always saying “no selectivity” gets 25."], "members": [{"member": "HfCl₄ [hafnium tetrachloride]", "note": "[C₈H₁₇O₃P]H* + HfCl₄ → [C₈H₁₇O₃P]HfCl₃* + HCl, where the inhibitor's group is in square brackets. Its top is a constrained structure, and no saddle.", "r²SCAN+rVV10": 1.12, "rev-vdW-DF2": 1.49, "optB88-vdW": 1.19, "HSE06-D3(BJ)": 1.06, "ωB97M-V": 0.71}, {"member": "MoCl₅ [molybdenum pentachloride]", "note": "[C₈H₁₇O₃P]H* + MoCl₅ → [C₈H₁₇O₃P]MoCl₄* + HCl, where the inhibitor's group is in square brackets. Its top is a constrained structure, and no saddle. Somewhere on its path other bonds changed too, or an inhibitor was pushed up. Its products apart lie higher still.", "r²SCAN+rVV10": 1.71, "rev-vdW-DF2": 2.03, "optB88-vdW": 1.81, "HSE06-D3(BJ)": 1.66}, {"member": "MoO₂Cl₂ [dichlorodioxomolybdenum]", "note": "N–H* + MoO₂Cl₂ → N–MoO₂Cl* + HCl. Its top is a constrained structure, and no saddle. The path was still rising at its top, so the true one may be higher, unless that rise was only the springs' strain. Somewhere on its path other bonds changed too, or an inhibitor was pushed up.", "r²SCAN+rVV10": 1.19, "rev-vdW-DF2": 1.64, "optB88-vdW": 1.46, "HSE06-D3(BJ)": 1.12}, {"member": "RuO₄ [ruthenium tetroxide]", "note": "[C₈H₁₇O₃P]H* + RuO₄ → [C₈H₁₇O₃P]ORuO₂(OH)*, where the inhibitor's group is in square brackets.", "r²SCAN+rVV10": 0.56, "rev-vdW-DF2": 0.68, "optB88-vdW": 0.56, "HSE06-D3(BJ)": 0.5}]}, {"quantity": "the whole precursor's adsorption energy on the layer with one molecule missing, in eV", "methods_and_checks": ["Plane-wave PAW DFT on slabs in the DFT code. Learned potentials proposed the structures, r²SCAN+rVV10 converged them, and any other method is a single point on those. Energies have no zero-point terms. Each member has the fastest of its searched reactions, by transition-state theory at 250 °C and 10 Pa, so the sort can change along the series. A product can fall back until its by-product leaves, or until a further step uses it up, which is assumed to take a second. An H atom that splits off an arriving molecule on a metal is assumed not to return. The layer is one packing in a small periodic cell, on an ideal slab, and a missing molecule repeats in every cell. A real layer has a range of gaps, and boundaries and dirt, and can spread aside to make room. A co-reactant can also change it, as by hydrolysing a silane's remaining ligands. So these numbers don't say whether a real film grows. No barrier in a layer has been checked against a measurement. Forty cases on layers were searched again, from another seed and with twice the effort. In r²SCAN+rVV10, 76 bound states moved by 0.06 eV on average (5% of the binding), and three were lower by 0.2 to 0.9 eV. 126 reactions' tops moved by 0.15 eV (13% of their mean distance from the gas's level): 12 were lower by 0.2 to 1.3 eV, and 14 higher by 0.2 to 1.0. So the fastest rate at 250 °C moved over a hundredfold on 17 of 75 faces. Both searches share their potentials and their rules for sites, and can miss the same path. These are calculated steps on ideal slabs, and no forecast of whether or where a film grows, even where the methods agree. A rule that we built on such steps called 22 of 50 published cases of selective deposition rightly (44%), where always saying “no selectivity” gets 25."], "members": [{"member": "HfCl₄ [hafnium tetrachloride]", "r²SCAN+rVV10": -0.37, "rev-vdW-DF2": -0.32, "optB88-vdW": -0.5, "HSE06-D3(BJ)": -0.42, "ωB97M-V": -0.42}, {"member": "MoCl₅ [molybdenum pentachloride]", "r²SCAN+rVV10": -0.51, "rev-vdW-DF2": -0.46, "optB88-vdW": -0.71, "HSE06-D3(BJ)": -0.66}, {"member": "MoO₂Cl₂ [dichlorodioxomolybdenum]", "r²SCAN+rVV10": -0.55, "rev-vdW-DF2": -0.44, "optB88-vdW": -0.66, "HSE06-D3(BJ)": -0.61, "ωB97M-V": -0.59}, {"member": "RuO₄ [ruthenium tetroxide]", "r²SCAN+rVV10": -0.54, "rev-vdW-DF2": -0.41, "optB88-vdW": -0.62, "HSE06-D3(BJ)": -0.51}]}, {"quantity": "the energy of the fastest reaction's top on the layer with one molecule missing, from the reactants, in eV", "methods_and_checks": ["Plane-wave PAW DFT on slabs in the DFT code. Learned potentials proposed the structures, r²SCAN+rVV10 converged them, and any other method is a single point on those. Energies have no zero-point terms. Each member has the fastest of its searched reactions, by transition-state theory at 250 °C and 10 Pa, so the sort can change along the series. A product can fall back until its by-product leaves, or until a further step uses it up, which is assumed to take a second. An H atom that splits off an arriving molecule on a metal is assumed not to return. The layer is one packing in a small periodic cell, on an ideal slab, and a missing molecule repeats in every cell. A real layer has a range of gaps, and boundaries and dirt, and can spread aside to make room. A co-reactant can also change it, as by hydrolysing a silane's remaining ligands. So these numbers don't say whether a real film grows. No barrier in a layer has been checked against a measurement. Forty cases on layers were searched again, from another seed and with twice the effort. In r²SCAN+rVV10, 76 bound states moved by 0.06 eV on average (5% of the binding), and three were lower by 0.2 to 0.9 eV. 126 reactions' tops moved by 0.15 eV (13% of their mean distance from the gas's level): 12 were lower by 0.2 to 1.3 eV, and 14 higher by 0.2 to 1.0. So the fastest rate at 250 °C moved over a hundredfold on 17 of 75 faces. Both searches share their potentials and their rules for sites, and can miss the same path. These are calculated steps on ideal slabs, and no forecast of whether or where a film grows, even where the methods agree. A rule that we built on such steps called 22 of 50 published cases of selective deposition rightly (44%), where always saying “no selectivity” gets 25."], "members": [{"member": "HfCl₄ [hafnium tetrachloride]", "note": "[C₈H₁₇O₃P]H* + HfCl₄ → [C₈H₁₇O₃P]HfCl₃* + HCl, where the inhibitor's group is in square brackets. Its top is a constrained structure, and no saddle.", "r²SCAN+rVV10": -0.18, "rev-vdW-DF2": -0.05, "optB88-vdW": -0.27, "HSE06-D3(BJ)": -0.31, "ωB97M-V": -0.29}, {"member": "MoCl₅ [molybdenum pentachloride]", "note": "[C₈H₁₇O₃P]H* + MoCl₅ → [C₈H₁₇O₃P]MoCl₄* + HCl, where the inhibitor's group is in square brackets.", "r²SCAN+rVV10": 0.46, "rev-vdW-DF2": 0.6, "optB88-vdW": 0.35, "HSE06-D3(BJ)": 0.52}, {"member": "MoO₂Cl₂ [dichlorodioxomolybdenum]", "note": "[C₈H₁₇O₃P]H* + MoO₂Cl₂ → [C₈H₁₇O₃P]MoO₂Cl* + HCl, where the inhibitor's group is in square brackets.", "r²SCAN+rVV10": -0.05, "rev-vdW-DF2": 0.2, "optB88-vdW": -0.06, "HSE06-D3(BJ)": -0.06, "ωB97M-V": -0.1}, {"member": "RuO₄ [ruthenium tetroxide]", "note": "[C₈H₁₇O₃P]H* + RuO₄ → [C₈H₁₇O₃P]ORuO₂(OH)*, where the inhibitor's group is in square brackets.", "r²SCAN+rVV10": 0.63, "rev-vdW-DF2": 0.77, "optB88-vdW": 0.59, "HSE06-D3(BJ)": 0.63}]}]}